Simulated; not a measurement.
{"material": "P6₃/mmc Sr(10-10) on P4₂/mnm GeO₂(100)", "family": "metals on semiconductors and insulators", "design": {"substrate": "GeO2", "film": "Sr", "fit": 1}, "method": "One abrupt interface between two stoichiometric slabs in vacuum, at 0 K, with the film strained to the substrate. Indices are on the axes of each space group's standard setting. Each crystal was relaxed beforehand in r²SCAN+rVV10 in VASP. The learned potential PET-MAD ranked its faces and endings, and with D3 chose the arrangement, and but for magnetic metals and some other magnets set the film's thinning and inner displacements and each slab's far face, which DFT holds as they are. r²SCAN+rVV10 in our DFT code (PAW, 480 eV, dipole correction) relaxed up to 6 Å on each side of the interface, and the same atoms of each slab alone, for up to three pairs of endings. The values are those of the pair with the highest work of separation less the cost of its two cuts, which is the potential's less what the bare slabs gain in DFT. Band edges are those of the unstrained bulk crystals in HSE06, plus any spin–orbit shift from r²SCAN in VASP, lined up by the atoms' potentials in each slab's middle, and followed to the interface along any field there.", "check_against_measurements": {"summary": "The barriers were compared with published measurements on 249 pairs, whatever face was measured and with a pair's two barriers related by its measured gap, and were 0.45 eV off for electrons and 0.53 for holes (root mean square), with the largest misses on wide gaps. Their differences between two substrates under one metal beat predicting none, though for electrons only narrowly without the gaps of over 5 eV, but those between two metals on one substrate didn't: they were 0.44 eV off against 0.38, though 70% of those measured at 0.2 eV or more had the right sign. The works were compared with those of 62 pairs, mostly from liquid drops on ceramics or glass and then raised by 28% (the median by which the solid metals' calculated surface energies exceed their liquids' measured surface tensions), and were 0.76 J/m² too high on average, most of all on nitrides, SiC and diamond, and their differences were worse than predicting none (1.04 against 0.54 J/m²). The dipole is unchecked. Where two metals' barriers were calculated to differ by 0.65 eV or more, the measured difference was typically a third of that, so a ranking of metals is the calculation's, and may not hold in real contacts. The 25 electron barriers that were calculated at 0.6 eV or less, with 1.5 eV or more for holes, were 0.5 eV too low on average. About a fifth of the library was added after this comparison: most of its magnets, ordered alloys and semimetals, every crystal of over 24 atoms, and those with Pr, Nd or a noble gas. Eleven electron barriers with those metals, seven of them Cr's, were then 0.77 eV off, or 0.43 without Cr on BN, which was 2.2 eV too low. Three more were stopped unfinished.", "properties": {"electron barrier": {"bar": "missed, with an error in a change of substrate of 0.63 eV, against a bar of 0.40 and 1.31 for predicting no change", "least_change_taken_as_resolved": "0.65 eV"}, "hole barrier": {"bar": "missed, with an error in a change of substrate of 0.80 eV, against a bar of 0.40 and 1.71 for predicting no change", "least_change_taken_as_resolved": "0.8 eV"}}, "failed": {"a barrier's change between two metals on one substrate": "an error of 0.44 eV, against a bar of 0.40 and 0.38 for predicting no change", "work of separation": "an error in a change of 1.04 J/m², against a bar of 0.45 and 0.54 for predicting no change"}}, "known_limit": "Against measurements of liquid metals on crystals with a gap, this method's works of separation did worse than predicting no change. They are those of ideal, clean faces, and can be many times the measured ones, above all on diamond, SiC and nitrides.", "warnings": ["Nothing tests how far the two crystals would react in time, or whether this interface could be grown. Other faces, endings or oxygen contents can give very different values."], "caution": "Some of these results are doubtful; see the notes after them.", "substrate": {"formula": "GeO2", "space_group": "P4_2/mnm", "lattice_lengths_A": [4.4, 4.4, 2.875], "face": "(100)", "cells_in_the_ending": 1, "outer_planes_before_relaxing": "O, Ge at 0.9 Å, O at 1.7 Å, O at 2.2 Å", "on_the_relaxed_bare_face": "each element's outermost atom lies at a depth of 0.0 Å for O and 1.0 Å for Ge", "hse06_gap_eV": 3.75, "r2scan_rvv10_gap_without_spin_orbit_coupling_eV": 2.51, "spin_orbit_coupling_included": true, "bare_ionisation_energy_eV": 9.58, "bare_electron_affinity_eV": 5.83}, "film": {"formula": "Sr", "space_group": "P6_3/mmc", "lattice_lengths_A": [4.275, 4.275, 7.102], "face": "(10-10)", "cells_in_the_ending": 1, "outer_planes_before_relaxing": "Sr, Sr at 1.2 Å", "note": "The lattice lengths are the unstrained crystal's, and the bare levels the strained film's.", "bare_work_function_eV": 2.64}, "fit": "2 cells of Sr(10-10) on 5 of GeO₂(100), with [1-210] along [010], in 63.2 Å² and 136 atoms; the film is strained by +2.9% and +1.2% in the plane and −1.6% along its normal", "values": {"electron_barrier_eV": -0.3, "hole_barrier_eV": 4.05, "work_of_separation_J_per_m2": 2.55, "shortest_distance_across_A": 2.33, "interface_dipole_eV": -2.89}, "standard_errors": {"electron_barrier_eV": 0.3, "hole_barrier_eV": 0.3, "interface_dipole_eV": 0.3}, "definitions": {"electron_barrier_eV": "The substrate's conduction edge less the Fermi level.", "hole_barrier_eV": "The Fermi level less the substrate's valence edge.", "work_of_separation_J_per_m2": "The energy to part the interface into two relaxed slabs, with the film still strained.", "shortest_distance_across_A": "The shortest distance between an atom of the substrate and one of the film.", "interface_dipole_eV": "How far joining raises the film's levels against the substrate's, from where a common vacuum level puts them.", "standard_errors": "Rough allowances for tied endings, a field in a slab, charge in r²SCAN's bands or a semimetal's gap on the k-mesh. They aren't statistical, and leave out the method's own error."}, "search": ["the learned potential PET-MAD, with D3's dispersion, relaxed 32 placings, and has a work of separation of 2.48 J/m² for this one", "GeO₂ ends, before relaxing and in one cell of its face, in O, Ge at 0.9 Å, O at 1.7 Å, O at 2.2 Å", "Sr ends, before relaxing and in one cell of its face, in Sr, Sr at 1.2 Å"], "other_endings": [], "bonding": "shortest distance across 2.33 Å (Sr–O, the film's atom first); contacts within 1.17 times their covalent radii and 0.7 Å of both atoms' shortest: Sr–O 15.8 per nm² at 2.33–2.86 Å, Sr–Ge 1.6 per nm² at 3.02 Å", "structure": {"cell_A": [[0.0, 4.4, 0.0], [-14.376, 0.0, 0.0], [0.0, 0.0, 44.8]], "symbols": "O Ge O O Ge O O Ge O O Ge O O Ge O O Ge O O Ge O O Ge O O Ge O O Ge O O Ge O O Ge O O Ge O O Ge O O Ge O O Ge O O Ge O O Ge O O Ge O O Ge O O Ge O O Ge O O Ge O O Ge O O Ge O O Ge O O Ge O O Ge O O Ge O O Ge O O Ge O O Ge O O Ge O O Ge O O Ge O O Ge O O Ge O O Ge O O Ge O O Ge O Sr Sr Sr Sr Sr Sr Sr Sr Sr Sr Sr Sr Sr Sr Sr Sr", "substrate_atoms": 120, "positions_from_the_learned_potential_A": [[-11.5, 1.6, 7.09], [-10.06, 2.12, 8.07], [-11.5, 3.2, 8.84], [-10.06, 0.92, 9.45], [-11.5, 0.0, 10.26], [-10.06, 3.54, 11.11], [-11.5, 1.34, 11.62], [-10.06, 2.2, 12.47], [-11.5, 3.06, 13.32], [-10.06, 0.86, 13.81], [-11.5, 0.0, 14.67], [-10.06, 3.54, 15.52], [-11.5, 1.34, 16.01], [-10.06, 2.2, 16.87], [-11.5, 3.06, 17.72], [-10.06, 0.86, 18.21], [-11.5, 0.0, 19.07], [-10.08, 3.55, 19.92], [-11.53, 1.33, 20.35], [-10.09, 2.17, 21.15], [-11.49, 2.88, 22.2], [-10.08, 0.88, 22.53], [-11.38, 1.45, 23.68], [-10.09, 4.15, 24.74], [-8.63, 1.6, 7.09], [-7.19, 2.12, 8.07], [-8.63, 3.2, 8.84], [-7.19, 0.92, 9.45], [-8.63, 0.0, 10.26], [-7.19, 3.54, 11.11], [-8.63, 1.34, 11.62], [-7.19, 2.2, 12.47], [-8.63, 3.06, 13.32], [-7.19, 0.86, 13.81], [-8.63, 0.0, 14.67], [-7.19, 3.54, 15.52], [-8.63, 1.34, 16.01], [-7.19, 2.2, 16.87], [-8.63, 3.06, 17.72], [-7.19, 0.86, 18.21], [-8.63, 0.0, 19.07], [-7.18, 3.55, 19.97], [-8.61, 1.33, 20.4], [-7.21, 2.18, 21.3], [-8.71, 3.03, 22.08], [-7.42, 0.89, 22.76], [-8.88, 4.21, 23.4], [-7.57, 3.44, 24.45], [-5.75, 1.6, 7.09], [-4.31, 2.12, 8.07], [-5.75, 3.2, 8.84], [-4.31, 0.92, 9.45], [-5.75, 0.0, 10.26], [-4.31, 3.54, 11.11], [-5.75, 1.34, 11.62], [-4.31, 2.2, 12.47], [-5.75, 3.06, 13.32], [-4.31, 0.86, 13.81], [-5.75, 0.0, 14.67], [-4.31, 3.54, 15.52], [-5.75, 1.34, 16.01], [-4.31, 2.2, 16.87], [-5.75, 3.06, 17.72], [-4.31, 0.86, 18.21], [-5.75, 0.0, 19.07], [-4.31, 3.56, 19.99], [-5.74, 1.31, 20.56], [-4.31, 2.22, 21.35], [-5.81, 3.05, 22.27], [-4.16, 1.12, 22.86], [-6.09, 4.36, 23.67], [-3.42, 0.16, 25.15], [-2.88, 1.6, 7.09], [-1.44, 2.12, 8.07], [-2.88, 3.2, 8.84], [-1.44, 0.92, 9.45], [-2.88, 0.0, 10.26], [-1.44, 3.54, 11.11], [-2.88, 1.34, 11.62], [-1.44, 2.2, 12.47], [-2.88, 3.06, 13.32], [-1.44, 0.86, 13.81], [-2.88, 0.0, 14.67], [-1.44, 3.54, 15.52], [-2.88, 1.34, 16.01], [-1.44, 2.2, 16.87], [-2.88, 3.06, 17.72], [-1.44, 0.86, 18.21], [-2.88, 0.0, 19.07], [-1.43, 3.58, 19.98], [-2.85, 1.39, 20.5], [-1.41, 2.28, 21.29], [-2.87, 3.21, 22.16], [-1.36, 1.09, 22.81], [-2.76, 0.09, 23.45], [-1.31, 3.56, 24.31], [-0.0, 1.6, 7.09], [-12.94, 2.12, 8.07], [-14.38, 3.2, 8.84], [-12.94, 0.92, 9.45], [-14.38, 0.0, 10.26], [-12.94, 3.54, 11.11], [-0.0, 1.34, 11.62], [-12.94, 2.2, 12.47], [0.0, 3.06, 13.32], [-12.94, 0.86, 13.81], [0.0, 0.0, 14.67], [-12.94, 3.54, 15.52], [0.0, 1.34, 16.01], [-12.94, 2.2, 16.87], [0.0, 3.06, 17.72], [-12.94, 0.86, 18.21], [0.0, 0.0, 19.07], [-12.94, 3.57, 19.95], [-0.02, 1.36, 20.47], [-12.92, 2.22, 21.23], [-14.3, 3.14, 22.15], [-12.93, 0.9, 22.66], [-14.33, 0.05, 23.47], [-13.64, 0.43, 25.15], [-1.35, 2.37, 37.71], [-4.94, 0.17, 36.64], [-1.35, 0.18, 34.15], [-4.95, 2.38, 33.0], [-1.35, 2.38, 30.53], [-4.95, 0.15, 29.38], [-1.4, 0.21, 26.51], [-4.62, 2.25, 25.35], [-8.54, 2.37, 37.71], [-12.13, 0.17, 36.64], [-8.54, 0.18, 34.15], [-12.14, 2.38, 33.0], [-8.54, 2.38, 30.53], [-12.14, 0.28, 29.57], [-8.55, 3.95, 26.59], [-12.56, 2.81, 25.94]], "relaxed_positions_A": [[-11.5, 1.6, 7.09], [-10.06, 2.12, 8.07], [-11.5, 3.2, 8.84], [-10.06, 0.92, 9.45], [-11.5, 0.0, 10.26], [-10.06, 3.54, 11.11], [-11.5, 1.34, 11.62], [-10.06, 2.2, 12.47], [-11.5, 3.06, 13.32], [-10.06, 0.86, 13.81], [-11.5, 0.0, 14.67], [-10.06, 3.54, 15.52], [-11.5, 1.34, 16.01], [-10.06, 2.2, 16.87], [-11.5, 3.06, 17.72], [-10.06, 0.86, 18.21], [-11.5, 0.0, 19.07], [-10.08, 3.54, 19.92], [-11.51, 1.33, 20.35], [-10.09, 2.19, 21.19], [-11.52, 2.91, 22.19], [-10.11, 0.93, 22.63], [-11.52, 1.58, 23.68], [-9.93, 4.2, 24.88], [-8.63, 1.6, 7.09], [-7.19, 2.12, 8.07], [-8.63, 3.2, 8.84], [-7.19, 0.92, 9.45], [-8.63, 0.0, 10.26], [-7.19, 3.54, 11.11], [-8.63, 1.34, 11.62], [-7.19, 2.2, 12.47], [-8.63, 3.06, 13.32], [-7.19, 0.86, 13.81], [-8.63, 0.0, 14.67], [-7.19, 3.54, 15.52], [-8.63, 1.34, 16.01], [-7.19, 2.2, 16.87], [-8.63, 3.06, 17.72], [-7.19, 0.86, 18.21], [-8.63, 0.0, 19.07], [-7.2, 3.54, 19.95], [-8.63, 1.33, 20.43], [-7.21, 2.18, 21.33], [-8.72, 3.08, 22.09], [-7.38, 0.93, 22.79], [-8.86, 4.27, 23.46], [-7.53, 3.5, 24.46], [-5.75, 1.6, 7.09], [-4.31, 2.12, 8.07], [-5.75, 3.2, 8.84], [-4.31, 0.92, 9.45], [-5.75, 0.0, 10.26], [-4.31, 3.54, 11.11], [-5.75, 1.34, 11.62], [-4.31, 2.2, 12.47], [-5.75, 3.06, 13.32], [-4.31, 0.86, 13.81], [-5.75, 0.0, 14.67], [-4.31, 3.54, 15.52], [-5.75, 1.34, 16.01], [-4.31, 2.2, 16.87], [-5.75, 3.06, 17.72], [-4.31, 0.86, 18.21], [-5.75, 0.0, 19.07], [-4.32, 3.54, 19.95], [-5.75, 1.31, 20.52], [-4.32, 2.22, 21.34], [-5.81, 3.07, 22.22], [-4.13, 1.14, 22.84], [-6.05, 4.35, 23.68], [-3.34, 0.19, 25.15], [-2.88, 1.6, 7.09], [-1.44, 2.12, 8.07], [-2.88, 3.2, 8.84], [-1.44, 0.92, 9.45], [-2.88, 0.0, 10.26], [-1.44, 3.54, 11.11], [-2.88, 1.34, 11.62], [-1.44, 2.2, 12.47], [-2.88, 3.06, 13.32], [-1.44, 0.86, 13.81], [-2.88, 0.0, 14.67], [-1.44, 3.54, 15.52], [-2.88, 1.34, 16.01], [-1.44, 2.2, 16.87], [-2.88, 3.06, 17.72], [-1.44, 0.86, 18.21], [-2.88, 0.0, 19.07], [-1.43, 3.55, 19.93], [-2.86, 1.36, 20.47], [-1.44, 2.25, 21.29], [-2.88, 3.22, 22.1], [-1.33, 1.07, 22.77], [-2.75, 0.09, 23.44], [-1.35, 3.51, 24.21], [-0.0, 1.6, 7.09], [-12.94, 2.12, 8.07], [-14.38, 3.2, 8.84], [-12.94, 0.92, 9.45], [-14.38, 0.0, 10.26], [-12.94, 3.54, 11.11], [-0.0, 1.34, 11.62], [-12.94, 2.2, 12.47], [0.0, 3.06, 13.32], [-12.94, 0.86, 13.81], [0.0, 0.0, 14.67], [-12.94, 3.54, 15.52], [0.0, 1.34, 16.01], [-12.94, 2.2, 16.87], [0.0, 3.06, 17.72], [-12.94, 0.86, 18.21], [0.0, 0.0, 19.07], [-12.93, 3.55, 19.92], [-0.02, 1.35, 20.42], [-12.94, 2.19, 21.19], [-14.31, 3.14, 22.06], [-12.95, 0.93, 22.63], [-14.31, -0.05, 23.43], [-13.49, 0.04, 24.99], [-1.19, 2.54, 37.65], [-4.78, 0.34, 36.58], [-1.19, 0.35, 34.1], [-4.78, 2.55, 32.95], [-1.19, 2.55, 30.47], [-4.76, 0.34, 29.3], [-1.18, 0.06, 26.46], [-4.44, 2.29, 25.43], [-8.38, 2.54, 37.65], [-11.97, 0.34, 36.58], [-8.38, 0.35, 34.1], [-11.97, 2.55, 32.95], [-8.37, 2.55, 30.47], [-11.94, 0.55, 29.63], [-8.2, 4.3, 26.67], [-11.78, 3.35, 26.13]], "largest_force_eV_per_A": 0.035}, "notes_on_the_results": {"warnings": ["The Fermi level has reached r²SCAN's own conduction band, whose carriers hold it back, so the barriers are less sure. The edges are read just behind the relaxed atoms.", "A negative barrier's size isn't reliable, since the edges were corrected after the charge had settled, and the k-mesh misses the band's extremum. It means that there is little or no barrier, and that the other is about the gap.", "The joined cell has rearranged, moving an atom of O in GeO₂ by 1.6 Å, and another search could end elsewhere.", "The crystals have begun to react or mix, and the values include that. These atoms have lost at least half of their shortest bonds to their own crystal, and are bonded to the other: 3 O of GeO₂ (from Ge to Sr)."]}, "run_times": ["structure search with the learned potential PET-MAD and D3 (136 atoms): 587 s on 16 vCPUs (AMD EPYC).", "r²SCAN+rVV10 potentials and edges of a bulk crystal in our DFT code (6 atoms): 4 s on 16 vCPUs (AMD EPYC).", "HSE06 band edges of a bulk crystal in our DFT code (6 atoms): 5 s on 16 vCPUs (AMD EPYC).", "r²SCAN+rVV10 relaxation of a slab in our DFT code, 2 runs (120 to 136 atoms): 332 to 470 s each on 16 vCPUs (AMD EPYC).", "r²SCAN+rVV10 single point of a slab in our DFT code, 2 runs (120 to 136 atoms): 95 to 235 s each on 16 vCPUs (AMD EPYC).", "r²SCAN+rVV10 relaxation of a slab in our DFT code (16 atoms): 50 s on 16 vCPUs (AMD EPYC).", "r²SCAN+rVV10 single point of a slab in our DFT code (16 atoms): 23 s on 16 vCPUs (AMD EPYC)."]}